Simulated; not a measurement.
{"material": "R-3m BaSiF₆(11-20) on Fm-3m MnO(100)", "family": "junctions of semiconductors and insulators", "design": {"substrate": "MnO", "film": "BaSiF6", "fit": 1}, "method": "One abrupt interface between two stoichiometric slabs in vacuum, at 0 K, with the film strained to the substrate. Indices are on the axes of each space group's standard setting. Each crystal was relaxed beforehand in r²SCAN+rVV10 in VASP. The learned potential PET-MAD ranked its faces and endings, and with D3 chose the arrangement, and but for magnetic metals and some other magnets set the film's thinning and inner displacements and each slab's far face, which DFT holds as they are. r²SCAN+rVV10 in our DFT code (PAW, 480 eV, dipole correction) relaxed up to 6 Å on each side of the interface, and the same atoms of each slab alone, for up to three pairs of endings. The values are those of the pair with the highest work of separation less the cost of its two cuts, which is the potential's less what the bare slabs gain in DFT. Band edges are those of the unstrained bulk crystals in HSE06, plus any spin–orbit shift from r²SCAN in VASP, lined up by the atoms' potentials in each slab's middle, and followed to the interface along any field there.", "check_against_measurements": {"summary": "The valence offsets were compared with published measurements on 103 pairs, whatever face was measured, and the conduction offsets on 40, many of them derived from measured gaps. They were 0.91 and 0.93 eV off (root mean square). Half of the valence offsets were within 0.38 eV, but 19 missed by over 1 eV, and the worst by 3.9 eV. Sorted afterwards, those with a face that is said to be made neutral by a partly filled plane, or with a warning of a field, did no better than predicting no change, and those with a gap of over 6 eV were about 1.2 eV off. The work and the dipole are unchecked. About a fifth of the library was added after this comparison: most of its magnets, ordered alloys and semimetals, every crystal of over 24 atoms, and those with Pr, Nd or a noble gas.", "properties": {"valence offset": {"bar": "missed, with a mean error in a change of 0.92 eV, against a bar of 0.35 and 1.76 for predicting no change", "least_change_taken_as_resolved": "0.95 eV"}, "conduction offset": {"bar": "missed, with a mean error in a change of 0.70 eV, against a bar of 0.35 and 1.42 for predicting no change", "least_change_taken_as_resolved": "0.95 eV"}}}, "known_limit": "Our DFT code often warns that a k-mesh, which is shifted off Γ, lacks the crystal's symmetry. For 107 bulk crystals with that warning, the HSE06 gaps were within 0.1 eV of VASP's. Its effect on the slabs is untested.", "warnings": ["HSE06 can miss a magnet's gap by over 1 eV. It makes those of iron(III)'s and chromium(III)'s oxides too wide, and those of manganese(II)'s compounds too narrow.", "Nothing tests how far the two crystals would react in time, or whether this interface could be grown. Other faces, endings or oxygen contents can give very different values."], "substrate": {"formula": "MnO", "space_group": "Fm-3m", "lattice_lengths_A": [4.399, 4.399, 4.399], "face": "(100)", "cells_in_the_ending": 1, "outer_planes_before_relaxing": "Mn₂O₂, Mn₂O₂ at 2.2 Å", "on_the_relaxed_bare_face": "each element's outermost atom lies at a depth of 0.0 Å for O and 0.0 Å for Mn", "space_group_note": "The group is that without the spins. The cell was relaxed in a magnetic order of lower symmetry.", "hse06_gap_eV": 3.01, "r2scan_rvv10_gap_without_spin_orbit_coupling_eV": 1.68, "spin_orbit_coupling_included": false, "bare_ionisation_energy_eV": 5.03, "bare_electron_affinity_eV": 2.02}, "film": {"formula": "BaSiF6", "space_group": "R-3m", "lattice_lengths_A": [7.131, 7.131, 6.939], "face": "(11-20)", "cells_in_the_ending": 1, "outer_planes_before_relaxing": "F₂, BaSiF₂ at 1.2 Å, F₂ at 2.4 Å", "on_the_relaxed_bare_face": "each element's outermost atom lies at a depth of 0.0 Å for F, 1.1 Å for Si and 1.3 Å for Ba", "note": "The lattice lengths are the unstrained crystal's, and the bare levels the strained film's.", "hse06_gap_eV": 10.32, "r2scan_rvv10_gap_without_spin_orbit_coupling_eV": 8.84, "spin_orbit_coupling_included": true, "bare_ionisation_energy_eV": 10.49, "bare_electron_affinity_eV": 0.17}, "fit": "2 cells of BaSiF₆(11-20) on 3 of MnO(100), with [0001] along [01-3], in 58.0 Å² and 204 atoms; the film is strained by +3.1% and −1.5% in the plane and −0.5% along its normal", "values": {"valence_offset_eV": -5.46, "conduction_offset_eV": 1.84, "work_of_separation_J_per_m2": 0.39, "shortest_distance_across_A": 2.34, "interface_dipole_eV": -0.0, "alignment": "straddling (type I), with the lower conduction edge in MnO and the higher valence edge in MnO"}, "standard_errors": {}, "definitions": {"valence_offset_eV": "The film's valence edge less the substrate's.", "conduction_offset_eV": "The film's conduction edge less the substrate's.", "work_of_separation_J_per_m2": "The energy to part the interface into two relaxed slabs, with the film still strained.", "shortest_distance_across_A": "The shortest distance between an atom of the substrate and one of the film.", "interface_dipole_eV": "How far joining raises the film's levels against the substrate's, from where a common vacuum level puts them."}, "search": ["the learned potential PET-MAD, with D3's dispersion, relaxed 32 placings, and has a work of separation of 0.49 J/m² for this one", "MnO ends, before relaxing and in one cell of its face, in Mn₂O₂, Mn₂O₂ at 2.2 Å", "BaSiF₆ ends, before relaxing and in one cell of its face, in F₂, BaSiF₂ at 1.2 Å, F₂ at 2.4 Å", "the potential has no spin, and was given Mg in place of Mn", "in the search, magnetic MnO kept its bulk's structure throughout"], "other_endings": [], "bonding": "shortest distance across 2.34 Å (F–Mn, the film's atom first); contacts within 1.17 times their covalent radii and 0.7 Å of both atoms' shortest: Ba–Mn 5.2 per nm² at 3.74–4.14 Å", "magnetism": ["bulk MnO is antiferromagnetic, with 4.4 µB on Mn, which came lowest from 3 collinear starts in VASP's r²SCAN before it was relaxed, by 50 meV for each magnetic atom; longer and non-collinear orders weren't tried, and the real crystal's may differ", "in our DFT code's spheres, which differ from VASP's, its magnetic atoms nearest the interface have 4.0 to 4.2 µB on Mn, against 4.1 µB on Mn at the bare face; inside the slab they have 4.2 µB on Mn", "MnO's cells are counted as magnetic ones, and its slab's moments needn't cancel", "with spins started as in the bulk, the joined cell has 0.0 µB, and its parts 0.0"], "moments_of_the_structures_atoms_bohr_magnetons": [4.16, 0.04, -4.16, -0.04, 4.16, -0.01, -4.16, 0.01, 4.16, 0.0, -4.16, -0.0, 4.16, -0.0, -4.16, 0.0, 4.16, 0.0, -4.16, -0.0, 4.16, 0.0, -4.16, 0.0, 4.15, 0.0, -4.14, 0.0, 4.14, 0.02, -4.1, -0.01, 4.08, -0.03, -4.21, 0.04, 4.16, 0.04, -4.16, -0.04, 4.16, -0.01, -4.16, 0.01, 4.16, 0.0, -4.16, -0.0, 4.16, -0.0, -4.16, 0.0, 4.16, 0.0, -4.16, 0.0, 4.16, 0.0, -4.16, 0.0, 4.15, 0.0, -4.14, 0.0, 4.14, 0.02, -4.06, -0.01, 4.04, -0.04, -4.19, 0.04, 4.16, 0.04, -4.16, -0.04, 4.16, -0.01, -4.16, 0.01, 4.16, 0.0, -4.16, -0.0, 4.16, -0.0, -4.16, 0.0, 4.16, 0.0, -4.16, -0.0, 4.16, 0.0, -4.16, 0.0, 4.15, -0.0, -4.14, 0.0, 4.14, 0.02, -4.09, -0.01, 4.03, -0.03, -4.2, 0.05, 0.0, 0.0, -0.0, -0.0, 0.0, 0.0, 0.0, 0.0, 0.0, 0.0, -0.0, 0.0, -0.0, 0.0, 0.0, -0.0, 0.0, 0.0, -0.0, -0.0, 0.0, 0.0, -0.0, 0.0, 0.0, 0.0, 0.0, -0.0, -0.0, 0.0, -0.0, -0.0, 0.0, 0.0, -0.0, 0.0, 0.0, 0.0, 0.0, 0.0, -0.0, -0.0, 0.0, -0.0, 0.0, -0.0, -0.01, -0.01, 0.0, 0.0, 0.0, -0.0, 0.0, 0.0, 0.0, 0.0, 0.0, 0.0, -0.0, -0.0, 0.0, 0.0, -0.0, 0.0, 0.0, 0.0, -0.0, -0.0, -0.0, 0.0, -0.0, -0.0, 0.0, 0.0, 0.0, -0.0, 0.0, 0.0, -0.0, -0.0, 0.0, 0.0, -0.0, 0.0, 0.0, 0.0, 0.0, 0.0, -0.0, -0.0, 0.0, -0.0, 0.0, 0.0, -0.0, -0.01], "structure": {"cell_A": [[3.141, 6.158, 0.0], [-6.282, 6.158, 0.0], [0.0, 0.0, 53.76]], "symbols": "Mn O Mn O Mn O Mn O Mn O Mn O Mn O Mn O Mn O Mn O Mn O Mn O Mn O Mn O Mn O Mn O Mn O Mn O Mn O Mn O Mn O Mn O Mn O Mn O Mn O Mn O Mn O Mn O Mn O Mn O Mn O Mn O Mn O Mn O Mn O Mn O Mn O Mn O Mn O Mn O Mn O Mn O Mn O Mn O Mn O Mn O Mn O Mn O Mn O Mn O Mn O Mn O Mn O Mn O F F Ba Si F F F F F F Ba Si F F F F F F Ba Si F F F F F F Ba Si F F F F F F Ba Si F F F F F F Ba Si F F F F F F Ba Si F F F F F F Ba Si F F F F F F Ba Si F F F F F F Ba Si F F F F F F Ba Si F F F F F F Ba Si F F F F", "substrate_atoms": 108, "positions_from_the_learned_potential_A": [[-3.14, 11.81, 6.79], [-1.57, 7.2, 6.79], [-3.14, 8.73, 6.79], [-1.57, 10.27, 6.79], [-1.57, 7.26, 8.99], [-3.14, 8.8, 8.99], [-1.57, 10.34, 8.99], [-3.14, 11.88, 8.99], [-3.14, 8.86, 11.19], [-1.57, 10.4, 11.19], [-3.14, 11.94, 11.19], [-1.57, 7.32, 11.19], [-1.57, 10.46, 13.39], [-3.14, 12.0, 13.39], [-1.57, 7.38, 13.39], [-3.14, 8.92, 13.39], [-3.14, 12.06, 15.59], [-1.57, 7.45, 15.59], [-3.14, 8.99, 15.59], [-1.57, 10.53, 15.59], [-1.57, 7.51, 17.78], [-3.14, 9.05, 17.78], [-1.57, 10.59, 17.78], [-3.14, 12.13, 17.78], [-3.14, 9.11, 19.98], [-1.57, 10.65, 19.98], [-3.14, 12.19, 19.98], [-1.57, 7.57, 19.98], [-1.57, 10.71, 22.18], [-3.14, 12.25, 22.18], [-1.57, 7.63, 22.18], [-3.14, 9.17, 22.18], [-3.14, 6.16, 24.38], [-1.57, 7.7, 24.38], [-3.14, 9.24, 24.38], [-4.71, 4.62, 24.38], [0.0, 5.66, 6.79], [-4.71, 7.2, 6.79], [0.0, 2.58, 6.79], [1.57, 4.12, 6.79], [-4.71, 7.26, 8.99], [0.0, 2.64, 8.99], [1.57, 4.18, 8.99], [0.0, 5.72, 8.99], [0.0, 2.7, 11.19], [1.57, 4.24, 11.19], [0.0, 5.78, 11.19], [-4.71, 7.32, 11.19], [1.57, 4.3, 13.39], [0.0, 5.84, 13.39], [-4.71, 7.38, 13.39], [0.0, 2.76, 13.39], [0.0, 5.91, 15.59], [-4.71, 7.45, 15.59], [0.0, 2.83, 15.59], [1.57, 4.37, 15.59], [-4.71, 7.51, 17.78], [0.0, 2.89, 17.78], [1.57, 4.43, 17.78], [0.0, 5.97, 17.78], [0.0, 2.95, 19.98], [1.57, 4.49, 19.98], [0.0, 6.03, 19.98], [-4.71, 7.57, 19.98], [1.57, 4.56, 22.18], [0.0, 6.1, 22.18], [-4.71, 7.63, 22.18], [0.0, 3.02, 22.18], [0.0, 0.0, 24.38], [-4.71, 7.7, 24.38], [0.0, 3.08, 24.38], [1.57, 4.62, 24.38], [-3.14, 5.66, 6.79], [1.57, 7.2, 6.79], [0.0, 8.73, 6.79], [-1.57, 4.12, 6.79], [1.57, 7.26, 8.99], [0.0, 8.8, 8.99], [-1.57, 4.18, 8.99], [-3.14, 5.72, 8.99], [0.0, 8.86, 11.19], [-1.57, 4.24, 11.19], [-3.14, 5.78, 11.19], [1.57, 7.32, 11.19], [-1.57, 4.3, 13.39], [-3.14, 5.84, 13.39], [1.57, 7.38, 13.39], [0.0, 8.92, 13.39], [-3.14, 5.91, 15.59], [1.57, 7.45, 15.59], [0.0, 8.99, 15.59], [-1.57, 4.37, 15.59], [1.57, 7.51, 17.78], [0.0, 9.05, 17.78], [-1.57, 4.43, 17.78], [-3.14, 5.97, 17.78], [0.0, 9.11, 19.98], [-1.57, 4.49, 19.98], [-3.14, 6.03, 19.98], [1.57, 7.57, 19.98], [-1.57, 4.56, 22.18], [-3.14, 6.1, 22.18], [1.57, 7.63, 22.18], [0.0, 9.17, 22.18], [0.0, 6.16, 24.38], [-1.57, 1.54, 24.38], [-3.14, 3.08, 24.38], [-1.57, 4.62, 24.38], [3.0, 6.19, 46.97], [-3.77, 4.87, 46.96], [0.41, 2.45, 45.68], [-2.74, 5.53, 45.83], [-1.9, 4.02, 45.81], [1.14, 7.04, 45.8], [-3.76, 4.94, 44.59], [3.01, 6.13, 44.6], [-0.89, 3.02, 43.37], [0.12, 8.05, 43.37], [-0.38, 5.53, 42.22], [-1.95, 2.45, 42.17], [1.94, 7.09, 42.18], [-2.71, 3.97, 42.18], [0.12, 8.05, 40.99], [-0.88, 3.02, 40.99], [3.05, 6.09, 39.82], [-3.81, 4.97, 39.82], [0.4, 2.46, 38.63], [-2.74, 5.53, 38.63], [-1.98, 4.0, 38.63], [1.22, 7.06, 38.63], [-3.81, 4.97, 37.44], [3.04, 6.1, 37.45], [-0.88, 3.02, 36.27], [0.12, 8.05, 36.27], [-0.38, 5.53, 35.08], [-1.95, 2.45, 35.08], [1.94, 7.08, 35.08], [-2.71, 3.98, 35.08], [0.12, 8.05, 33.9], [-0.88, 3.02, 33.9], [3.05, 6.09, 32.72], [-3.81, 4.97, 32.72], [0.4, 2.48, 31.58], [-2.76, 5.57, 31.56], [-2.0, 4.06, 31.46], [1.2, 7.1, 31.57], [-3.86, 5.03, 30.37], [2.98, 6.18, 30.33], [-0.79, 2.97, 29.06], [0.21, 8.07, 29.07], [-0.39, 5.6, 28.11], [-1.9, 2.53, 27.86], [1.93, 7.12, 27.72], [-2.65, 4.09, 28.01], [0.09, 8.27, 26.7], [-0.86, 3.2, 26.72], [-1.71, 6.19, 46.97], [0.94, 4.87, 46.96], [-1.16, 8.61, 45.68], [1.98, 5.53, 45.83], [-3.47, 10.18, 45.81], [-3.57, 7.04, 45.8], [0.95, 4.94, 44.59], [-1.7, 6.13, 44.6], [-2.46, 9.18, 43.37], [-4.59, 8.05, 43.37], [-5.09, 5.53, 42.22], [-3.52, 8.61, 42.17], [-2.77, 7.09, 42.18], [2.01, 3.97, 42.18], [-4.59, 8.05, 40.99], [-2.45, 9.18, 40.99], [-1.67, 6.09, 39.82], [0.9, 4.97, 39.82], [-1.17, 8.61, 38.63], [1.97, 5.53, 38.63], [-3.56, 10.16, 38.63], [-3.49, 7.06, 38.63], [0.9, 4.97, 37.44], [-1.67, 6.1, 37.45], [-2.45, 9.17, 36.27], [-4.59, 8.05, 36.27], [-5.09, 5.53, 35.08], [-3.52, 8.61, 35.08], [-2.77, 7.08, 35.08], [2.0, 3.98, 35.08], [-4.59, 8.05, 33.9], [-2.45, 9.18, 33.9], [-1.67, 6.09, 32.72], [0.9, 4.97, 32.72], [-1.17, 8.64, 31.57], [1.95, 5.58, 31.55], [-3.57, 10.22, 31.46], [-3.5, 7.08, 31.6], [0.85, 5.04, 30.38], [-1.72, 6.18, 30.34], [-2.32, 9.15, 28.9], [-4.37, 8.0, 29.31], [-5.11, 5.53, 28.11], [-3.61, 8.61, 27.93], [-2.78, 7.09, 27.73], [1.93, 3.99, 28.12], [-4.87, 8.0, 27.05], [-2.84, 9.25, 26.56]], "relaxed_positions_A": [[-3.14, 11.81, 6.79], [-1.57, 7.2, 6.79], [-3.14, 8.73, 6.79], [-1.57, 10.27, 6.79], [-1.57, 7.26, 8.99], [-3.14, 8.8, 8.99], [-1.57, 10.34, 8.99], [-3.14, 11.88, 8.99], [-3.14, 8.86, 11.19], [-1.57, 10.4, 11.19], [-3.14, 11.94, 11.19], [-1.57, 7.32, 11.19], [-1.57, 10.46, 13.39], [-3.14, 12.0, 13.39], [-1.57, 7.38, 13.39], [-3.14, 8.92, 13.39], [-3.14, 12.06, 15.59], [-1.57, 7.45, 15.59], [-3.14, 8.99, 15.59], [-1.57, 10.53, 15.59], [-1.57, 7.51, 17.78], [-3.14, 9.05, 17.78], [-1.57, 10.59, 17.78], [-3.14, 12.13, 17.78], [-3.14, 9.12, 19.98], [-1.57, 10.65, 19.99], [-3.14, 12.19, 19.99], [-1.57, 7.58, 19.99], [-1.56, 10.71, 22.21], [-3.14, 12.23, 22.17], [-1.57, 7.65, 22.19], [-3.13, 9.2, 22.2], [-3.13, 6.2, 24.32], [-1.55, 7.68, 24.33], [-3.15, 9.25, 24.41], [-4.71, 4.69, 24.49], [0.0, 5.66, 6.79], [-4.71, 7.2, 6.79], [0.0, 2.58, 6.79], [1.57, 4.12, 6.79], [-4.71, 7.26, 8.99], [0.0, 2.64, 8.99], [1.57, 4.18, 8.99], [0.0, 5.72, 8.99], [0.0, 2.7, 11.19], [1.57, 4.24, 11.19], [0.0, 5.78, 11.19], [-4.71, 7.32, 11.19], [1.57, 4.3, 13.39], [0.0, 5.84, 13.39], [-4.71, 7.38, 13.39], [0.0, 2.76, 13.39], [0.0, 5.91, 15.59], [-4.71, 7.45, 15.59], [0.0, 2.83, 15.59], [1.57, 4.37, 15.59], [-4.71, 7.51, 17.78], [0.0, 2.89, 17.78], [1.57, 4.43, 17.78], [0.0, 5.97, 17.78], [0.0, 2.96, 19.98], [1.57, 4.49, 19.98], [-0.0, 6.04, 19.98], [-4.71, 7.58, 19.99], [1.57, 4.53, 22.2], [0.01, 6.09, 22.16], [-4.71, 7.66, 22.17], [-0.0, 3.03, 22.19], [-0.0, 0.04, 24.29], [-4.71, 7.69, 24.27], [-0.0, 3.08, 24.42], [1.54, 4.64, 24.42], [-3.14, 5.66, 6.79], [1.57, 7.2, 6.79], [0.0, 8.73, 6.79], [-1.57, 4.12, 6.79], [1.57, 7.26, 8.99], [0.0, 8.8, 8.99], [-1.57, 4.18, 8.99], [-3.14, 5.72, 8.99], [0.0, 8.86, 11.19], [-1.57, 4.24, 11.19], [-3.14, 5.78, 11.19], [1.57, 7.32, 11.19], [-1.57, 4.3, 13.39], [-3.14, 5.84, 13.39], [1.57, 7.38, 13.39], [0.0, 8.92, 13.39], [-3.14, 5.91, 15.59], [1.57, 7.45, 15.59], [0.0, 8.99, 15.59], [-1.57, 4.37, 15.59], [1.57, 7.51, 17.78], [0.0, 9.05, 17.78], [-1.57, 4.43, 17.78], [-3.14, 5.97, 17.78], [-0.0, 9.12, 19.98], [-1.57, 4.49, 19.99], [-3.14, 6.04, 19.98], [1.57, 7.58, 19.99], [-1.57, 4.55, 22.2], [-3.14, 6.09, 22.16], [1.58, 7.66, 22.17], [-0.01, 9.19, 22.21], [0.01, 6.19, 24.27], [-1.55, 1.52, 24.3], [-3.14, 3.09, 24.42], [-1.58, 4.66, 24.39], [2.98, 6.2, 46.9], [-3.79, 4.88, 46.89], [0.39, 2.47, 45.62], [-2.75, 5.54, 45.77], [-1.91, 4.03, 45.74], [1.12, 7.05, 45.73], [-3.78, 4.95, 44.53], [3.0, 6.14, 44.54], [-0.9, 3.03, 43.3], [0.11, 8.06, 43.3], [-0.4, 5.54, 42.16], [-1.97, 2.46, 42.11], [1.93, 7.1, 42.12], [-2.72, 3.98, 42.12], [0.1, 8.06, 40.93], [-0.9, 3.03, 40.93], [3.03, 6.1, 39.75], [-3.82, 4.98, 39.76], [0.39, 2.47, 38.57], [-2.75, 5.54, 38.57], [-2.0, 4.01, 38.57], [1.2, 7.07, 38.57], [-3.82, 4.98, 37.38], [3.03, 6.11, 37.38], [-0.9, 3.03, 36.21], [0.1, 8.06, 36.21], [-0.4, 5.54, 35.02], [-1.97, 2.46, 35.02], [1.93, 7.09, 35.02], [-2.72, 3.99, 35.02], [0.1, 8.06, 33.83], [-0.9, 3.03, 33.83], [3.03, 6.1, 32.66], [-3.82, 4.98, 32.66], [0.38, 2.48, 31.48], [-2.77, 5.57, 31.48], [-2.02, 4.05, 31.44], [1.2, 7.1, 31.52], [-3.85, 5.03, 30.29], [2.99, 6.14, 30.27], [-0.85, 3.02, 29.09], [0.18, 8.04, 29.12], [-0.4, 5.58, 27.94], [-1.94, 2.49, 27.9], [1.95, 7.11, 27.81], [-2.71, 4.03, 27.96], [0.08, 8.14, 26.77], [-0.9, 3.13, 26.75], [-1.73, 6.2, 46.9], [0.93, 4.88, 46.89], [-1.18, 8.62, 45.62], [1.96, 5.54, 45.77], [-3.48, 10.19, 45.74], [-3.59, 7.05, 45.73], [0.93, 4.95, 44.53], [-1.72, 6.14, 44.54], [-2.48, 9.19, 43.3], [-4.61, 8.06, 43.3], [-5.11, 5.54, 42.16], [-3.54, 8.62, 42.11], [-2.78, 7.1, 42.12], [1.99, 3.98, 42.12], [-4.61, 8.06, 40.93], [-2.47, 9.19, 40.93], [-1.68, 6.1, 39.75], [0.89, 4.98, 39.76], [-1.18, 8.62, 38.57], [1.96, 5.54, 38.57], [-3.57, 10.17, 38.57], [-3.51, 7.07, 38.57], [0.89, 4.98, 37.38], [-1.68, 6.11, 37.38], [-2.47, 9.18, 36.21], [-4.61, 8.06, 36.21], [-5.11, 5.54, 35.02], [-3.54, 8.62, 35.02], [-2.79, 7.09, 35.02], [1.99, 3.99, 35.02], [-4.61, 8.06, 33.83], [-2.47, 9.19, 33.83], [-1.68, 6.1, 32.66], [0.89, 4.98, 32.66], [-1.18, 8.64, 31.46], [1.94, 5.57, 31.47], [-3.59, 10.2, 31.43], [-3.51, 7.09, 31.55], [0.84, 5.03, 30.3], [-1.72, 6.16, 30.28], [-2.4, 9.18, 29.05], [-4.48, 8.02, 29.26], [-5.1, 5.52, 27.89], [-3.58, 8.62, 27.97], [-2.78, 7.1, 27.84], [1.93, 3.99, 28.06], [-4.75, 8.04, 26.95], [-2.65, 9.24, 26.7]], "largest_force_eV_per_A": 0.129}, "run_times": ["structure search with the learned potential PET-MAD and D3 (204 atoms): 576 s on 16 vCPUs (Intel Xeon).", "r²SCAN+rVV10 potentials and edges of a bulk crystal in our DFT code, 2 runs (4 to 8 atoms): 5 to 7 s each on 16 vCPUs (AMD EPYC, Intel Xeon).", "HSE06 band edges of a bulk crystal in our DFT code, 2 runs (4 to 8 atoms): 8 to 9 s each on 16 vCPUs (AMD EPYC).", "r²SCAN+rVV10 relaxation of a slab in our DFT code (204 atoms): 1,921 s on 60 vCPUs (Intel Xeon).", "r²SCAN+rVV10 single point of a slab in our DFT code (204 atoms): 624 s on 60 vCPUs (Intel Xeon).", "r²SCAN+rVV10 relaxation of a slab in our DFT code, 2 runs (96 to 108 atoms): 70 to 98 s each on 16 vCPUs (AMD EPYC, Intel Xeon).", "r²SCAN+rVV10 single point of a slab in our DFT code, 2 runs (96 to 108 atoms): 80 to 98 s each on 16 vCPUs (Intel Xeon)."]}